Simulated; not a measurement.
{"property": "local vibrational modes of a defect", "host": "polar orthorhombic HfO₂", "formula": "HfO2", "defect": "C on a site of O paired with Mg on a site of Hf", "symbol": "C_O–Mg_Hf", "charge": "-1", "space_group_of_the_host": "Pca2_1", "series": ["Local modes of C on a site of O paired with another defect, in polar orthorhombic HfO₂", "Local modes of C_O–Mg_Hf in polar orthorhombic HfO₂, by charge", "Local modes of C_O–Mg_Hf(-1) across hosts"], "method": "Every value is calculated by DFT, and not measured, in the plane-wave PAW program VASP 6.6.1, and is in the meta-GGA r²SCAN unless it's under another method's name. The cell has 96 sites, on the lattice of r²SCAN in our DFT code, with one mean-value k-point, a cutoff of 500 eV and the PAW files C_GW_new, Hf_sv_GW, Mg and O_GW_new. Its charge has a uniform background, and its forces no correction for that. Each run began with a rough one in PBEsol, from neutral atoms, whose mismatch in charge can set off a BRMIX warning there. The form and spin that it starts from were the lowest at this charge in HSE06, in a search of many sites, shapes and spins in our DFT code, on an earlier build, in which this charge is stable for some Fermi levels. That leaves out states whose carrier spreads into the host's bands. Such a search misses a lower form in about 4% of cases. r²SCAN relaxed that start, and moved the light atom (C#1) by ±0.02 Å along three axes. The other force constants began as the perfect supercell's in r²SCAN, with guessed springs for new bonds. Those that a local mode needs were then calculated, by further moves along it, until at least 95% of it lay along calculated moves. That analysis is by our own code. To compare methods, the screened hybrid HSE06 and the GGAs PBEsol and RPBE were each set to relax the defect in that cell, and to move it there along the highest of those modes, up to three (only the highest of a degenerate set), allowing for a small change in their shape. All keep that one lattice. Each method's own would change its values. There is no dispersion term, spin–orbit coupling, temperature or zero-point expansion of the lattice.", "lab_check": "For modes of heavier atoms, r²SCAN passed a check against 45 measured lines in semiconductors, with none in an oxide. It found no mode for one. Its harmonic values of the rest were 2.0% off on average and 9% at worst, and its changes between defects in one host were 8% off, with the right sign in 269 of the 270 that were over 3%. HSE06 was about 2% off, and PBEsol and RPBE 3 to 4% too low. Over both H and heavier atoms, 45 isotope shifts were 4.6% off. Most of the measured lines were read in abstracts, reviews and tables, and no mode in a gap of the host's bands was among them.", "known_error": "In 95 defects in oxides, nitrides and other crystals with wide gaps, a cell of about twice this size changed local modes by 0.5% on average and 2.6% at most, but for one that relaxed otherwise. A 2×2×2 k-mesh changed those of about 120 defects by 0.2% on average and 3% at most. Harder PAW files at 950 eV changed 115 defects' modes by 0.5% on average and 7% at most. Moving every atom changed three defects' by at most 0.2%. A mode near a band's edge can count as local in one cell and not in another, and one can be missed if it's weakly localised, above all in a gap, or if it lies mostly on a displaced neighbour. Under 1,000 cm⁻¹ HSE06's values, which come from its forces, are now and then rough. ", "definitions": "A local mode here lies outside the perfect crystal's phonon bands (over 1% above their top, or in a gap and 2.5% clear of them), and has at least 30% of its kinetic energy on the light atoms and their neighbours. The defect's other atoms may have modes of their own, which are given apart, and only where they were calculated and lie over 2% above the bands. The point group is that of the atoms within about 3 Å of the defect, to 0.05 Å. Modes that it makes degenerate are given as one, at their mean, since the cell's shape and its k-points can split them, and can lower the point group too. Wavenumbers are harmonic unless they're called anharmonic, and are for each element's commonest isotope. Whether a mode shows in infrared absorption or Raman scattering isn't calculated. A light atom's force constants and own wavenumbers are with every other atom held, along its three principal axes, and aren't lines of a spectrum. Its quartiles are those of the wavenumbers among which its kinetic energy along that axis is shared once all atoms move. Inside the host's bands these are rough, since they rest mostly on the perfect crystal's force constants, and are no sharp lines. A small v is a vacancy.", "notes": ["In the search this charge was stable over less than 0.15 eV of Fermi levels in HSE06, so it may not occur in equilibrium."], "structure_in_r²SCAN": {"shape": "One C lies 0.60 Å from a 3-fold site of O, with 1 O at 1.43 Å, 3 Hf at 2.18 to 2.66 Å and 1 Mg at 2.29 Å. One Mg lies 0.32 Å from a 7-fold site of Hf, with 6 O at 1.96 to 2.34 Å and 1 C at 2.29 Å. Those two atoms are 2.29 Å apart. Of the host's other atoms, these have drawn apart: Hf–O from 2.14 to 3.00 Å.", "point_group": "C1", "atoms_Å": {"C#1": "0.000 0.000 0.000", "O#2": "-1.422 -0.157 0.032", "Hf#3": "1.375 -1.436 0.889", "Mg#4": "-1.307 1.550 1.067", "Hf#5": "0.913 1.278 -1.686", "Hf#6": "-1.492 -1.368 -1.720"}, "largest_force_left_eV/Å": 0.008}, "electrons_in_r²SCAN": {"net_spin_μB": 1, "moments_in_the_atoms'_spheres_μB": {"C#1": 0.38, "O#2": 0.09, "Hf#3": 0.08}, "least_gap_within_one_spin_at_the_k_point_eV": 1.2, "energies_of_other_net_spins_above_it_unrelaxed_eV": {"3 μB": 2.51}}, "top_of_the_host's_phonon_bands_in_r²SCAN": "786 cm⁻¹, from the force constants of a perfect cell of 144 sites. Those lack the long-range field of the longest longitudinal optical waves, which may lie higher, or in a gap. Without that field a gap among the optical bands can also close, and a mode in it then isn't listed.", "local_modes": [{"r²SCAN_wavenumber_cm⁻¹": 953, "degeneracy": 1, "lies": "21% above the host's phonon bands", "motion": "It mainly stretches O#2–C#1.", "shares_of_its_kinetic_energy": {"C#1": 0.65, "O#2": 0.33}, "moves_for_a_longest_of_1": {"C#1": "0.99 -0.10 0.04", "O#2": "-0.61 -0.06 0.02", "Mg#4": "0.01 0.05 0.04"}, "changes_of_bonds_with_those_moves": {"C#1–O#2": 1.59, "C#1–Hf#3": -0.73, "C#1–Mg#4": 0.66, "C#1–Hf#5": -0.32, "C#1–Hf#6": 0.53}, "isotopes_in_r²SCAN": [{"change": "¹³C in place of ¹²C at C#1", "wavenumber_cm⁻¹": 929, "shift_cm⁻¹": -24.0}, {"change": "¹⁸O in place of ¹⁶O at O#2", "wavenumber_cm⁻¹": 936, "shift_cm⁻¹": -17.1}], "by_method_cm⁻¹": {"r²SCAN": 953, "HSE06": 1010, "PBEsol": 1001, "RPBE": 946}, "methods'_range_as_%_of_their_mean": 6.5}], "light_atoms_in_r²SCAN": [{"atom": "C#1", "neighbours_Å": {"O#2": 1.431, "Hf#3": 2.178, "Mg#4": 2.291, "Hf#5": 2.304, "Hf#6": 2.656}, "principal_axes": [{"axis": "-0.97 0.23 -0.08", "force_constant_eV/Å²": 28.2, "own_wavenumber_cm⁻¹": 800, "quartiles_cm⁻¹": [450, 950, 950]}, {"axis": "0.23 0.80 -0.55", "force_constant_eV/Å²": 13.5, "own_wavenumber_cm⁻¹": 553, "quartiles_cm⁻¹": [430, 580, 640]}, {"axis": "0.06 0.55 0.83", "force_constant_eV/Å²": 8.98, "own_wavenumber_cm⁻¹": 451, "quartiles_cm⁻¹": [350, 460, 530]}]}], "bonds_by_method_Å": {"C#1–O#2": {"r²SCAN": 1.431, "HSE06": 1.416, "PBEsol": 1.407, "RPBE": 1.433}}, "host_crystal": {"primitive_cell_Å": ["0.0000 5.0301 0.0000", "0.0000 0.0000 5.0588", "5.2461 0.0000 0.0000"], "supercell_matrices": {"96 sites": [[0, 0, 2], [1, 2, 0], [-2, 0, 1]]}}, "run_times": ["r²SCAN relaxation, force constants and local modes, in VASP, in the small cell (96 atoms): 3,760 s on 32 vCPUs (AMD EPYC).", "HSE06 relaxation and displacements, in VASP, in the small cell (96 atoms): 7,778 s on 32 vCPUs (Intel Xeon).", "PBEsol relaxation and displacements, in VASP, in the small cell (96 atoms): 1,020 s on 32 vCPUs (AMD EPYC).", "RPBE relaxation and displacements, in VASP, in the small cell (96 atoms): 903 s on 32 vCPUs (Intel Xeon).", "r²SCAN single point at another spin, in VASP, in the small cell (96 atoms): 199 s on 32 vCPUs (Intel Xeon)."]}